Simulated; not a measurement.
{"formula": "AgSe2Cl", "space_group": "P2_1/c", "property": "effective masses", "method": {"name": "r²SCAN+rVV10 without spin–orbit coupling or phonons, as the bare bands' conductivity masses, averaged over each edge's carriers at 300 K", "program": "The DFT code and BoltzTraP2 26.3.1", "known_error": "In our tests against HSE06 with spin–orbit coupling, r²SCAN's mean masses were 8% off for the electrons of 12 semiconductors and 13% off for the holes of nine, which were mostly too light."}, "notes": ["The layers lie in the ab plane.", "A carrier's mass is the harmonic mean over directions.", "The distance to the next band is the least at one k-point, among the states within 0.1 eV of the edge.", "Coordinates of k are in the reciprocal axes of the conventional cell.", "The remaining notes are on the crystal's structure and ground state.", "r²SCAN+rVV10 puts Cu's and Ag's filled d levels too high, so such a compound's gap is typically 0.6 to 1.1 eV too narrow, and can close."], "caution": "The crystal's structure or ground state is in some doubt; see the notes after the results.", "values": {"electron_mass_mₑ": 0.97, "electron_masses_by_direction_mₑ": {"at 22° from [101]": 0.69, "at 4° from [10−1]": 1.0, "along b": 1.5}, "electron_mass_within_layers_mₑ": 1.1, "electron_density_of_states_mass_mₑ": 0.95, "effective_density_of_conduction_states_at_300_K_per_cm3": 2.3e+19, "conduction_bottom_at": "zone-boundary point k = (0.5, 0, 0)", "distance_to_the_next_conduction_band_eV": 0.03, "hole_mass_mₑ": 2.0, "hole_masses_by_direction_mₑ": {"along b": 1.2, "at 16° from the normal to the bc plane": 2.2, "at 16° from c": 5.0}, "hole_mass_within_layers_mₑ": 1.8, "hole_density_of_states_mass_mₑ": 4.5, "effective_density_of_valence_states_at_300_K_per_cm3": 2.4e+20, "valence_top_at": "near k = (0.5, 0.1, 0)", "distance_to_the_next_valence_band_eV": 0.0}, "structure": {"cell": {"a": 8.386, "b": 4.308, "c": 12.564, "beta": 118.94}, "sites": [["Ag", "4e", 0.1881, 0.0445, 0.2599], ["Se", "4e", 0.3004, 0.0089, 0.6536], ["Se", "4e", 0.4658, 0.6498, 0.3541], ["Cl", "4e", 0.1152, 0.1633, 0.9068]], "relaxed_in": "r²SCAN+rVV10", "starting_structure": "a guess, made by putting other elements into another crystal's structure, and relaxing or resizing it with learned potentials"}, "ground_state": {"method": "r²SCAN+rVV10", "program": "dft", "energy_above_hull_meV_per_atom": 24, "magnetic_order": "none"}, "notes_on_the_results": {"notes": ["The remaining notes are on the crystal's structure and ground state.", "The crystal's relaxation moved far from the starting structure."]}, "run_times": {"this_property": ["r²SCAN+rVV10 single point with band energies, 6 runs (16 atoms, 24 k-points): from 11 s (bands at 44 k-points) to 46 s (bands at 320 k-points) on 16 vCPUs (Intel Xeon), summing to 3.2 min.", "r²SCAN+rVV10 single point with band energies (16 atoms, 24 k-points, bands at 1 k-point): 20 s on 4 vCPUs (Intel Xeon).", "BoltzTraP2, band interpolation and Boltzmann transport (16 atoms, 8 bands, 610 irreducible k-points): 27 s on 4 vCPUs (AMD EPYC).", "Together these used 54 vCPU-minutes."]}}